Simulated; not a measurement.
{"step": "Al(CH3CH(CH3)O)(CH3)2* → Al(CH3)2* + CH3CH(CH3)O*", "face": "γ-TiAl(110)", "method": "r²SCAN+rVV10 single points in two plane-wave PAW programs, our DFT code and VASP 6.6.1 (at 600 eV, mostly on its GW or hard potentials, with real-space projectors and from a rough start in RPBE), on a saddle and the minima on its two sides, as rev-vdW-DF2 made them from a learned potential's path. They share the slab of 84 atoms, the k-mesh and the smearing. Both values are without spin, so that they can be compared. rev-vdW-DF2 found no moment at the saddle, though r²SCAN may have a lower, magnetic state. The minima needn't be the lowest states of the reactants and products, and a star marks what is adsorbed. This tests the programs, and says nothing of the functional's own error.", "bonded": {"before": "Al to 2 Al and 1 Ti; C to 1 Al; O to 1 Al", "top": "Al to 4 Al and 1 Ti; C to 1 Al; O to 1 Al", "after": "Al to 4 Al and 1 Ti; C to 1 Al; O to 2 Al"}, "top_above_the_minimum_before_it_eV": {"our DFT code": 0.842, "VASP": 0.85, "difference": "0.008 eV, 0.9% of their mean size"}, "top_above_the_minimum_after_it_eV": {"our DFT code": 0.536, "VASP": 0.544, "difference": "0.008 eV, 1.5% of their mean size"}, "run_times": ["r²SCAN+rVV10 single point on a slab in our DFT code, with a search for lower electronic states, 3 runs (104 atoms): 151 to 406 s each on 16 vCPUs (AMD EPYC, Intel Xeon)."]}